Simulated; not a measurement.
{"material": "Pnma Sb₂Se₃(100) on Fm-3m K₂PdCl₆(110)", "family": "junctions of semiconductors and insulators", "design": {"substrate": "K2PdCl6", "film": "Sb2Se3", "fit": 1}, "method": "One abrupt interface between two stoichiometric slabs in vacuum, at 0 K, with the film strained to the substrate. Indices are on the axes of each space group's standard setting. Each crystal was relaxed beforehand in r²SCAN+rVV10 in VASP. The learned potential PET-MAD ranked its faces and endings, and with D3 chose the arrangement, and but for magnetic metals and some other magnets set the film's thinning and inner displacements and each slab's far face, which DFT holds as they are. r²SCAN+rVV10 in our DFT code (PAW, 480 eV, dipole correction) relaxed up to 6 Å on each side of the interface, and the same atoms of each slab alone, for up to three pairs of endings. The values are those of the pair with the highest work of separation less the cost of its two cuts, which is the potential's less what the bare slabs gain in DFT. Band edges are those of the unstrained bulk crystals in HSE06, plus any spin–orbit shift from r²SCAN in VASP, lined up by the atoms' potentials in each slab's middle, and followed to the interface along any field there.", "check_against_measurements": {"summary": "The valence offsets were compared with published measurements on 103 pairs, whatever face was measured, and the conduction offsets on 40, many of them derived from measured gaps. They were 0.91 and 0.93 eV off (root mean square). Half of the valence offsets were within 0.38 eV, but 19 missed by over 1 eV, and the worst by 3.9 eV. Sorted afterwards, those with a face that is said to be made neutral by a partly filled plane, or with a warning of a field, did no better than predicting no change, and those with a gap of over 6 eV were about 1.2 eV off. The work and the dipole are unchecked. About a fifth of the library was added after this comparison: most of its magnets, ordered alloys and semimetals, every crystal of over 24 atoms, and those with Pr, Nd or a noble gas.", "properties": {"valence offset": {"bar": "missed, with a mean error in a change of 0.92 eV, against a bar of 0.35 and 1.76 for predicting no change", "least_change_taken_as_resolved": "0.95 eV"}, "conduction offset": {"bar": "missed, with a mean error in a change of 0.70 eV, against a bar of 0.35 and 1.42 for predicting no change", "least_change_taken_as_resolved": "0.95 eV"}}}, "known_limit": "Our DFT code often warns that a k-mesh, which is shifted off Γ, lacks the crystal's symmetry. For 107 bulk crystals with that warning, the HSE06 gaps were within 0.1 eV of VASP's. Its effect on the slabs is untested.", "warnings": ["Nothing tests how far the two crystals would react in time, or whether this interface could be grown. Other faces, endings or oxygen contents can give very different values."], "caution": "Some of these results are doubtful; see the notes after them.", "substrate": {"formula": "K2PdCl6", "space_group": "Fm-3m", "lattice_lengths_A": [9.62, 9.62, 9.62], "face": "(110)", "cells_in_the_ending": 1, "outer_planes_before_relaxing": "Cl₂, K₂PdCl₂ at 1.6 Å (the cut goes through a plane of Cl₄, and leaves it partly filled, with Cl₂)", "on_the_relaxed_bare_face": "each element's outermost atom lies at a depth of 0.0 Å for Cl, 1.6 Å for Pd and 1.8 Å for K", "hse06_gap_eV": 2.14, "r2scan_rvv10_gap_without_spin_orbit_coupling_eV": 1.23, "spin_orbit_coupling_included": true, "bare_ionisation_energy_eV": 8.21, "bare_electron_affinity_eV": 6.07}, "film": {"formula": "Sb2Se3", "space_group": "Pnma", "lattice_lengths_A": [11.993, 3.991, 11.636], "face": "(100)", "cells_in_the_ending": 1, "outer_planes_before_relaxing": "Se, SbSe at 0.9 Å, SbSe at 2.0 Å, SbSe at 3.0 Å", "on_the_relaxed_bare_face": "each element's outermost atom lies at a depth of 0.0 Å for Se and 1.0 Å for Sb", "note": "The lattice lengths are the unstrained crystal's, and the bare levels the strained film's.", "hse06_gap_eV": 1.34, "r2scan_rvv10_gap_without_spin_orbit_coupling_eV": 1.12, "spin_orbit_coupling_included": true, "bare_ionisation_energy_eV": 5.46, "bare_electron_affinity_eV": 4.12}, "fit": "3 cells of Sb₂Se₃(100) on 2 of K₂PdCl₆(110), with [01-1] along [1-1-2], in 130.9 Å² and 246 atoms; the film is strained by −1.6% and −4.5% in the plane and +3.6% along its normal", "values": {"valence_offset_eV": 1.46, "conduction_offset_eV": 0.66, "work_of_separation_J_per_m2": 0.17, "shortest_distance_across_A": 2.96, "interface_dipole_eV": -1.29, "alignment": "staggered (type II), with the lower conduction edge in K₂PdCl₆ and the higher valence edge in Sb₂Se₃"}, "standard_errors": {}, "definitions": {"valence_offset_eV": "The film's valence edge less the substrate's.", "conduction_offset_eV": "The film's conduction edge less the substrate's.", "work_of_separation_J_per_m2": "The energy to part the interface into two relaxed slabs, with the film still strained.", "shortest_distance_across_A": "The shortest distance between an atom of the substrate and one of the film.", "interface_dipole_eV": "How far joining raises the film's levels against the substrate's, from where a common vacuum level puts them."}, "search": ["the learned potential PET-MAD, with D3's dispersion, relaxed 32 placings, and has a work of separation of 0.22 J/m² for this one", "K₂PdCl₆ ends, before relaxing and in one cell of its face, in Cl₂, K₂PdCl₂ at 1.6 Å (the cut goes through a plane of Cl₄, and leaves it partly filled, with Cl₂)", "Sb₂Se₃ ends, before relaxing and in one cell of its face, in Se, SbSe at 0.9 Å, SbSe at 2.0 Å, SbSe at 3.0 Å"], "other_endings": [], "bonding": "shortest distance across 2.96 Å (Sb–Cl, the film's atom first); contacts within 1.17 times their covalent radii and 0.7 Å of both atoms' shortest: none", "structure": {"cell_A": [[6.802, 9.62, 0.0], [-6.802, 9.62, 0.0], [0.0, 0.0, 64.0]], "symbols": "Cl Cl K K Pd Cl Cl Cl Cl Cl Cl K K Pd Cl Cl Cl Cl Cl Cl K K Pd Cl Cl Cl Cl Cl Cl K K Pd Cl Cl Cl Cl Cl Cl K K Pd Cl Cl Cl Cl Cl Cl K K Pd Cl Cl Cl Cl Cl Cl K K Pd Cl Cl Cl Cl Cl Cl K K Pd Cl Cl Cl Cl Cl Cl K K Pd Cl Cl Cl Cl Cl Cl K K Pd Cl Cl Cl Cl Cl Cl K K Pd Cl Cl Cl Cl Cl Cl K K Pd Cl Cl Cl Cl Cl Cl K K Pd Cl Cl Cl Cl Cl Cl K K Pd Cl Cl Cl Cl Se Sb Se Se Sb Sb Se Se Sb Se Se Sb Se Se Sb Sb Se Se Sb Se Se Sb Se Se Sb Sb Se Se Sb Se Se Sb Se Se Sb Sb Se Se Sb Se Se Sb Se Se Sb Sb Se Se Sb Se Se Sb Se Se Sb Sb Se Se Sb Se Se Sb Se Se Sb Sb Se Se Sb Se Se Sb Se Se Sb Sb Se Se Sb Se Se Sb Se Se Sb Sb Se Se Sb Se Se Sb Se Se Sb Sb Se Se Sb Se Se Sb Se Se Sb Sb Se Se Sb Se Se Sb Se Se Sb Sb Se Se Sb Se", "substrate_atoms": 126, "positions_from_the_learned_potential_A": [[-1.67, 9.61, 7.16], [-5.15, 9.62, 7.16], [-3.4, 11.84, 8.95], [3.4, 7.41, 8.94], [6.8, 9.62, 8.76], [-0.0, 7.3, 8.78], [-0.0, 2.33, 8.77], [-5.18, 9.62, 10.44], [-1.62, 9.62, 10.44], [1.77, 4.81, 10.5], [-1.78, 14.43, 10.49], [-0.0, 7.23, 12.18], [-0.0, 2.4, 12.18], [3.4, 4.81, 12.16], [-3.4, 12.11, 12.19], [3.4, 7.13, 12.19], [-1.76, 14.43, 13.81], [1.76, 4.81, 13.81], [-1.64, 9.62, 13.93], [-5.16, 9.62, 13.93], [-3.4, 12.03, 15.57], [3.4, 7.22, 15.57], [0.0, 0.0, 15.57], [-0.0, 7.3, 15.57], [0.0, 2.32, 15.57], [-5.16, 9.62, 17.21], [-1.64, 9.62, 17.21], [1.76, 4.81, 17.33], [-1.76, 14.43, 17.33], [0.0, 7.22, 18.97], [0.0, 2.4, 18.97], [3.4, 4.81, 18.97], [-3.4, 12.11, 18.97], [3.4, 7.13, 18.97], [-1.76, 14.43, 20.62], [1.76, 4.81, 20.62], [-1.64, 9.62, 20.73], [-5.16, 9.62, 20.73], [-3.4, 12.03, 22.37], [3.4, 7.22, 22.37], [0.0, 0.0, 22.37], [-0.0, 7.3, 22.37], [0.0, 2.32, 22.37], [-5.16, 9.62, 24.02], [-1.64, 9.62, 24.02], [1.76, 4.81, 24.13], [-1.76, 14.43, 24.13], [0.05, 7.22, 25.66], [-0.01, 2.4, 25.67], [-3.41, 14.4, 25.79], [-3.45, 12.07, 25.71], [3.43, 7.11, 25.83], [-1.76, 14.35, 27.44], [1.75, 4.74, 27.47], [-1.51, 9.66, 27.33], [-5.18, 9.54, 27.93], [-3.32, 11.97, 28.85], [3.25, 7.45, 29.05], [0.02, 18.97, 29.63], [0.03, 7.37, 29.13], [0.53, 1.93, 30.35], [-5.22, 8.38, 31.13], [-1.75, 9.83, 30.51], [5.13, 9.61, 7.16], [1.66, 9.62, 7.16], [3.4, 11.84, 8.95], [-3.4, 7.41, 8.94], [-0.0, 9.62, 8.76], [-0.0, 16.92, 8.78], [-0.0, 11.95, 8.77], [1.62, 9.62, 10.44], [5.18, 9.62, 10.44], [1.77, 14.43, 10.5], [-1.78, 4.81, 10.49], [-0.0, 16.85, 12.18], [-0.0, 12.02, 12.18], [3.4, 14.43, 12.16], [3.4, 12.11, 12.19], [-3.4, 7.13, 12.19], [-1.76, 4.81, 13.81], [1.76, 14.43, 13.81], [5.16, 9.62, 13.93], [1.64, 9.62, 13.93], [3.4, 12.03, 15.57], [-3.4, 7.22, 15.57], [0.0, 9.62, 15.57], [0.0, 16.92, 15.57], [0.0, 11.94, 15.57], [1.64, 9.62, 17.21], [5.16, 9.62, 17.21], [1.76, 14.43, 17.33], [-1.76, 4.81, 17.33], [-0.0, 16.84, 18.97], [-0.0, 12.03, 18.97], [3.4, 14.43, 18.97], [3.4, 12.11, 18.97], [-3.4, 7.13, 18.97], [-1.76, 4.81, 20.62], [1.76, 14.43, 20.62], [5.16, 9.62, 20.73], [1.64, 9.62, 20.73], [3.4, 12.03, 22.37], [-3.4, 7.22, 22.37], [0.0, 9.62, 22.37], [0.0, 16.92, 22.37], [0.0, 11.94, 22.37], [1.64, 9.62, 24.02], [5.16, 9.62, 24.02], [1.76, 14.43, 24.13], [-1.76, 4.81, 24.13], [0.01, 16.84, 25.68], [0.02, 12.03, 25.63], [-3.39, 4.83, 25.79], [3.39, 12.12, 25.8], [-3.37, 7.16, 25.71], [-1.74, 4.79, 27.47], [1.78, 14.55, 27.47], [5.28, 10.14, 28.08], [1.74, 9.66, 27.46], [3.15, 12.1, 29.01], [-3.17, 7.35, 28.82], [0.04, 9.71, 29.06], [-0.46, 16.83, 28.95], [0.04, 12.03, 29.01], [1.66, 9.75, 30.75], [5.18, 9.22, 31.28], [-0.12, 15.62, 56.84], [-0.33, 13.07, 55.87], [-3.29, 6.17, 55.95], [-0.83, 10.31, 54.62], [1.32, 16.64, 54.7], [-1.43, 7.48, 53.68], [0.53, 13.67, 53.5], [-3.76, 8.24, 52.53], [0.11, 10.97, 52.29], [-0.23, 8.32, 51.44], [0.9, 16.34, 50.45], [-3.32, 6.15, 49.65], [-0.29, 13.1, 49.43], [-2.9, 8.84, 48.44], [-0.33, 15.48, 48.2], [0.02, 8.52, 47.48], [2.61, 15.16, 47.25], [0.0, 10.9, 46.25], [-3.77, 8.23, 46.04], [-1.19, 7.67, 45.23], [-0.06, 15.69, 44.23], [-0.37, 13.04, 43.43], [-3.4, 6.1, 43.22], [-0.79, 10.36, 42.22], [1.17, 16.54, 41.98], [-1.46, 7.47, 41.27], [0.5, 13.65, 41.03], [-3.69, 8.29, 40.03], [0.08, 10.96, 39.82], [-0.23, 8.32, 39.01], [0.94, 16.35, 38.04], [-3.3, 6.13, 37.18], [-0.33, 13.07, 37.03], [-2.8, 8.87, 36.04], [-0.29, 15.48, 35.82], [0.2, 8.59, 34.81], [2.58, 15.09, 34.84], [0.05, 10.97, 33.63], [-3.72, 8.28, 33.66], [-1.22, 7.54, 32.67], [2.15, 12.41, 56.84], [1.94, 9.86, 55.87], [-1.02, 2.96, 55.95], [1.44, 7.1, 54.62], [3.59, 13.43, 54.7], [0.84, 4.28, 53.68], [2.8, 10.47, 53.5], [-1.5, 5.03, 52.53], [2.38, 7.76, 52.29], [2.04, 5.12, 51.44], [3.17, 13.13, 50.45], [-1.05, 2.94, 49.65], [1.97, 9.89, 49.43], [-0.63, 5.63, 48.44], [1.94, 12.27, 48.2], [2.29, 5.31, 47.48], [4.88, 11.96, 47.25], [2.27, 7.69, 46.25], [-1.51, 5.03, 46.04], [1.07, 4.46, 45.23], [2.21, 12.48, 44.23], [1.89, 9.84, 43.43], [-1.14, 2.89, 43.22], [1.47, 7.15, 42.22], [3.43, 13.33, 41.98], [0.81, 4.26, 41.27], [2.77, 10.44, 41.03], [-1.43, 5.09, 40.03], [2.35, 7.76, 39.82], [2.04, 5.12, 39.01], [3.18, 13.12, 38.05], [-1.0, 2.91, 37.13], [1.93, 9.81, 36.95], [-0.58, 5.6, 35.99], [1.98, 12.27, 35.82], [2.47, 5.39, 34.81], [4.78, 11.83, 34.85], [2.41, 7.74, 33.55], [-1.42, 5.05, 33.61], [1.08, 4.41, 32.64], [4.42, 9.21, 56.84], [4.21, 6.66, 55.87], [-5.55, 9.37, 55.95], [-3.1, 13.51, 54.62], [5.86, 10.23, 54.7], [-3.69, 10.69, 53.68], [5.07, 7.26, 53.5], [0.77, 1.82, 52.53], [-2.15, 14.18, 52.29], [-2.5, 11.53, 51.44], [5.44, 9.93, 50.45], [-5.59, 9.35, 49.65], [4.24, 6.68, 49.43], [1.64, 2.42, 48.44], [4.2, 9.06, 48.2], [-2.24, 11.72, 47.48], [0.34, 18.37, 47.25], [-2.27, 14.11, 46.25], [0.76, 1.82, 46.04], [-3.46, 10.87, 45.23], [4.48, 9.27, 44.23], [4.16, 6.63, 43.43], [-5.67, 9.3, 43.22], [-3.06, 13.56, 42.22], [5.7, 10.13, 41.98], [-3.72, 10.68, 41.27], [5.03, 7.23, 41.03], [0.84, 1.88, 40.03], [-2.19, 14.17, 39.82], [-2.5, 11.53, 39.01], [5.47, 9.89, 38.02], [-5.52, 9.39, 37.11], [4.2, 6.6, 36.98], [1.6, 2.42, 35.94], [4.26, 9.06, 35.78], [-2.11, 11.81, 34.94], [0.33, 18.3, 34.8], [-2.13, 14.14, 33.59], [0.77, 1.82, 33.47], [-3.5, 10.86, 32.79]], "relaxed_positions_A": [[-1.67, 9.61, 7.16], [-5.15, 9.62, 7.16], [-3.4, 11.84, 8.95], [3.4, 7.41, 8.94], [6.8, 9.62, 8.76], [-0.0, 7.3, 8.78], [-0.0, 2.33, 8.77], [-5.18, 9.62, 10.44], [-1.62, 9.62, 10.44], [1.77, 4.81, 10.5], [-1.78, 14.43, 10.49], [-0.0, 7.23, 12.18], [-0.0, 2.4, 12.18], [3.4, 4.81, 12.16], [-3.4, 12.11, 12.19], [3.4, 7.13, 12.19], [-1.76, 14.43, 13.81], [1.76, 4.81, 13.81], [-1.64, 9.62, 13.93], [-5.16, 9.62, 13.93], [-3.4, 12.03, 15.57], [3.4, 7.22, 15.57], [0.0, 0.0, 15.57], [0.0, 7.3, 15.57], [0.0, 2.32, 15.57], [-5.16, 9.62, 17.21], [-1.64, 9.62, 17.21], [1.76, 4.81, 17.33], [-1.76, 14.43, 17.33], [0.0, 7.22, 18.97], [0.0, 2.4, 18.97], [3.4, 4.81, 18.97], [-3.4, 12.11, 18.97], [3.4, 7.13, 18.97], [-1.76, 14.43, 20.62], [1.76, 4.81, 20.62], [-1.64, 9.62, 20.73], [-5.16, 9.62, 20.73], [-3.4, 12.03, 22.37], [3.4, 7.22, 22.37], [0.0, 0.0, 22.37], [0.0, 7.3, 22.37], [0.0, 2.32, 22.37], [-5.16, 9.62, 24.02], [-1.64, 9.62, 24.02], [1.76, 4.81, 24.13], [-1.76, 14.43, 24.13], [0.05, 7.22, 25.71], [-0.01, 2.41, 25.69], [-3.41, 14.4, 25.79], [-3.44, 12.07, 25.71], [3.43, 7.11, 25.83], [-1.76, 14.33, 27.43], [1.75, 4.75, 27.47], [-1.53, 9.67, 27.33], [-5.16, 9.54, 27.91], [-3.34, 11.96, 28.88], [3.28, 7.48, 29.05], [0.02, 18.98, 29.59], [0.02, 7.37, 29.1], [0.5, 1.95, 30.28], [-5.26, 8.4, 31.13], [-1.75, 9.85, 30.52], [5.13, 9.61, 7.16], [1.66, 9.62, 7.16], [3.4, 11.84, 8.95], [-3.4, 7.41, 8.94], [-0.0, 9.62, 8.76], [-0.0, 16.92, 8.78], [-0.0, 11.95, 8.77], [1.62, 9.62, 10.44], [5.18, 9.62, 10.44], [1.77, 14.43, 10.5], [-1.78, 4.81, 10.49], [-0.0, 16.85, 12.18], [-0.0, 12.02, 12.18], [3.4, 14.43, 12.16], [3.4, 12.11, 12.19], [-3.4, 7.13, 12.19], [-1.76, 4.81, 13.81], [1.76, 14.43, 13.81], [5.16, 9.62, 13.93], [1.64, 9.62, 13.93], [3.4, 12.03, 15.57], [-3.4, 7.22, 15.57], [0.0, 9.62, 15.57], [0.0, 16.92, 15.57], [0.0, 11.94, 15.57], [1.64, 9.62, 17.21], [5.16, 9.62, 17.21], [1.76, 14.43, 17.33], [-1.76, 4.81, 17.33], [0.0, 16.84, 18.97], [0.0, 12.03, 18.97], [3.4, 14.43, 18.97], [3.4, 12.11, 18.97], [-3.4, 7.13, 18.97], [-1.76, 4.81, 20.62], [1.76, 14.43, 20.62], [5.16, 9.62, 20.73], [1.64, 9.62, 20.73], [3.4, 12.03, 22.37], [-3.4, 7.22, 22.37], [0.0, 9.62, 22.37], [0.0, 16.92, 22.37], [0.0, 11.94, 22.37], [1.64, 9.62, 24.02], [5.16, 9.62, 24.02], [1.76, 14.43, 24.13], [-1.76, 4.81, 24.13], [0.01, 16.84, 25.7], [0.02, 12.04, 25.67], [-3.39, 4.83, 25.79], [3.39, 12.12, 25.79], [-3.37, 7.16, 25.73], [-1.74, 4.79, 27.47], [1.78, 14.54, 27.46], [5.28, 10.13, 27.99], [1.74, 9.66, 27.44], [3.17, 12.05, 29.0], [-3.18, 7.36, 28.86], [0.03, 9.71, 29.05], [-0.43, 16.82, 28.9], [0.04, 12.04, 29.0], [1.66, 9.74, 30.73], [5.16, 9.22, 31.23], [-0.13, 15.59, 56.83], [-0.34, 13.04, 55.85], [-3.3, 6.14, 55.93], [-0.85, 10.28, 54.6], [1.31, 16.61, 54.69], [-1.44, 7.46, 53.66], [0.52, 13.64, 53.49], [-3.78, 8.21, 52.52], [0.1, 10.94, 52.28], [-0.25, 8.3, 51.42], [0.89, 16.31, 50.43], [-3.34, 6.12, 49.63], [-0.31, 13.07, 49.42], [-2.91, 8.81, 48.42], [-0.35, 15.45, 48.18], [0.01, 8.49, 47.47], [2.59, 15.14, 47.23], [-0.02, 10.87, 46.23], [-3.79, 8.21, 46.02], [-1.21, 7.64, 45.21], [-0.08, 15.66, 44.22], [-0.39, 13.02, 43.41], [-3.42, 6.07, 43.21], [-0.81, 10.33, 42.2], [1.15, 16.51, 41.96], [-1.47, 7.44, 41.25], [0.48, 13.62, 41.01], [-3.71, 8.26, 40.01], [0.07, 10.94, 39.81], [-0.25, 8.3, 39.0], [0.93, 16.34, 38.03], [-3.29, 6.11, 37.19], [-0.32, 13.06, 37.02], [-2.81, 8.86, 36.02], [-0.28, 15.48, 35.83], [0.21, 8.59, 34.79], [2.59, 15.11, 34.84], [0.06, 10.96, 33.62], [-3.72, 8.27, 33.66], [-1.23, 7.52, 32.67], [2.13, 12.39, 56.83], [1.93, 9.84, 55.85], [-1.03, 2.93, 55.93], [1.42, 7.07, 54.6], [3.57, 13.41, 54.69], [0.82, 4.25, 53.66], [2.78, 10.44, 53.49], [-1.51, 5.0, 52.52], [2.36, 7.74, 52.28], [2.02, 5.09, 51.42], [3.15, 13.11, 50.43], [-1.07, 2.91, 49.63], [1.96, 9.86, 49.42], [-0.65, 5.6, 48.42], [1.92, 12.24, 48.18], [2.28, 5.28, 47.47], [4.86, 11.93, 47.23], [2.25, 7.67, 46.23], [-1.52, 5.0, 46.02], [1.06, 4.43, 45.21], [2.19, 12.45, 44.22], [1.88, 9.81, 43.41], [-1.15, 2.86, 43.21], [1.46, 7.12, 42.2], [3.42, 13.31, 41.96], [0.79, 4.23, 41.25], [2.75, 10.41, 41.01], [-1.44, 5.06, 40.01], [2.33, 7.73, 39.81], [2.02, 5.09, 39.0], [3.17, 13.1, 38.04], [-1.0, 2.91, 37.15], [1.95, 9.81, 36.94], [-0.59, 5.6, 35.99], [1.97, 12.26, 35.82], [2.48, 5.4, 34.79], [4.8, 11.84, 34.85], [2.41, 7.74, 33.53], [-1.42, 5.04, 33.61], [1.06, 4.4, 32.64], [4.4, 9.18, 56.83], [4.19, 6.63, 55.85], [-5.57, 9.35, 55.93], [-3.11, 13.48, 54.6], [5.84, 10.2, 54.69], [-3.71, 10.66, 53.66], [5.05, 7.23, 53.49], [0.75, 1.79, 52.52], [-2.17, 14.15, 52.28], [-2.52, 11.5, 51.42], [5.42, 9.9, 50.43], [-5.6, 9.33, 49.63], [4.23, 6.66, 49.42], [1.62, 2.39, 48.42], [4.19, 9.04, 48.18], [-2.26, 11.7, 47.47], [0.33, 18.34, 47.23], [-2.28, 14.08, 46.23], [0.74, 1.79, 46.02], [-3.48, 10.85, 45.21], [4.46, 9.24, 44.22], [4.14, 6.6, 43.41], [-5.69, 9.28, 43.21], [-3.08, 13.53, 42.2], [5.69, 10.1, 41.96], [-3.74, 10.65, 41.25], [5.02, 7.21, 41.01], [0.83, 1.85, 40.01], [-2.2, 14.14, 39.81], [-2.52, 11.5, 39.0], [5.47, 9.88, 38.02], [-5.52, 9.38, 37.14], [4.2, 6.6, 36.97], [1.6, 2.42, 35.93], [4.27, 9.06, 35.79], [-2.1, 11.81, 34.93], [0.36, 18.3, 34.81], [-2.13, 14.14, 33.6], [0.76, 1.81, 33.51], [-3.51, 10.85, 32.79]], "largest_force_eV_per_A": 0.044}, "notes_on_the_results": {"warnings": ["K₂PdCl₆'s bare levels, and so the dipole, are those of its partly filled plane, and may be far from a real surface's. So may the line-up, where the crystals hardly bond.", "The joined cell has rearranged, moving an atom of Cl in K₂PdCl₆ by 1.3 Å, and another search could end elsewhere."]}, "run_times": ["structure search with the learned potential PET-MAD and D3 (246 atoms): 632 s on 16 vCPUs (AMD EPYC).", "r²SCAN+rVV10 potentials and edges of a bulk crystal in our DFT code, 2 runs (9 to 20 atoms): 6 to 27 s each on 16 vCPUs (AMD EPYC).", "HSE06 band edges of a bulk crystal in our DFT code, 2 runs (9 to 20 atoms): 10 to 43 s each on 16 vCPUs (AMD EPYC).", "r²SCAN+rVV10 relaxation of a slab in our DFT code, 3 runs (120 to 246 atoms): 55 to 792 s each on 16 vCPUs (AMD EPYC).", "r²SCAN+rVV10 single point of a slab in our DFT code, 3 runs (120 to 246 atoms): 69 to 587 s each on 16 vCPUs (AMD EPYC, Intel Xeon)."]}